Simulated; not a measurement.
{"formula": "RaLa2Br8", "space_group": "C2/m", "property": "effective masses", "method": {"name": "r²SCAN+rVV10 without spin–orbit coupling or phonons, as the bare bands' conductivity masses, averaged over each edge's carriers at 300 K", "program": "The DFT code and BoltzTraP2 26.3.1", "known_error": "We have no test on bands as narrow as its electrons', whose masses depend strongly on the functional, and whose real carriers often hop as small polarons, while in our tests the holes' masses of nine semiconductors were 13% off HSE06's."}, "notes": ["A carrier's mass is the harmonic mean over directions.", "The distance to the next band is the least at one k-point, among the states within 0.1 eV of the edge.", "Spin–orbit coupling on its heavy atoms can change the masses markedly.", "Values are capped at 50 mₑ. A heavier mass is only rough, and the interpolation's noise can make it far too light.", "Coordinates of k are in the reciprocal axes of the conventional cell.", "The remaining notes are on the crystal's structure and ground state.", "Nearly all the compounds of Ra from which the hull is built are copies of like elements' compounds, so a missing competing phase is likelier than usual.", "The gap of a halide in r²SCAN+rVV10 is typically 25 to 35% too narrow, by our tests.", "With spin–orbit coupling a gap in r²SCAN+rVV10 is usually too narrow, so it needn't be nearer the real one than the gap without."], "caution": "Some of these results are doubtful; see the notes after them.", "structure": {"cell": {"a": 9.213, "b": 13.526, "c": 5.785, "beta": 103.78}, "sites": [["Ra", "2a", 0, 0, 0], ["La", "4h", 0, 0.3195, 0.5], ["Br", "4g", 0, 0.2486, 0], ["Br", "4i", 0.3839, 0, 0.1938], ["Br", "8j", 0.192, 0.1304, 0.5809]], "relaxed_in": "r²SCAN+rVV10", "starting_structure": "a guess, made by putting other elements into a known structure and scaling its cell"}, "values": {"electron_mass_mₑ": "over 50", "electron_masses_by_direction_mₑ": {"at 16° from a": "over 50", "at 16° from the normal to the ab plane": "over 50", "along b": "over 50"}, "electron_density_of_states_mass_mₑ": 45, "effective_density_of_conduction_states_at_300_K_per_cm3": 7.7e+21, "conduction_bottom_at": "Γ", "distance_to_the_next_conduction_band_eV": 0.0, "hole_mass_mₑ": 2.4, "hole_masses_by_direction_mₑ": {"at 19° from [10−1]": 1.1, "at 8° from [101]": 5.8, "along b": 6.8}, "hole_density_of_states_mass_mₑ": 4.9, "effective_density_of_valence_states_at_300_K_per_cm3": 2.7e+20, "valence_top_at": "zone-boundary point k = (0, 1, 0.5)", "distance_to_the_next_valence_band_eV": 0.02}, "ground_state": {"method": "r²SCAN+rVV10", "program": "dft", "energy_above_hull_meV_per_atom": 28, "magnetic_order": "none"}, "notes_on_the_results": {"notes": ["Electrons, whose edge lies at Γ: 85 mₑ at 16° from a, 130 at 16° from the normal to the ab plane and 140 along b, with a harmonic mean of 110. Their density-of-states mass, with all bands and valleys, is 45.3 mₑ. At the edge's own wavevector, the next band lies 0.04 eV higher. Among the states within 0.1 eV of the edge, that vertical distance falls to zero.", "With spin–orbit coupling the conduction bottom is at a point near k = (0.58, 0, 0.1), so the electrons' masses may differ from these.", "With spin–orbit coupling the valence top is at Γ, so the holes' masses may differ from these.", "A check of the slopes at some points suggests that the interpolation makes the electrons about 12% too heavy."]}, "run_times": {"this_property": ["r²SCAN+rVV10 single point with band energies, 5 runs (11 atoms, 24 k-points): from 19 s (bands at 54 k-points) to 50 s (bands at 320 k-points) on 16 vCPUs (Intel Xeon), summing to 3.4 min.", "BoltzTraP2, band interpolation and Boltzmann transport (11 atoms, 19 bands, 566 irreducible k-points): 9 s on 4 vCPUs (Intel Xeon).", "Together these used 55 vCPU-minutes."]}}